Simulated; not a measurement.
{"series": "Diffusion of Ir along interfaces of Cu (fcc)", "what_changes": "the liner or cap", "about": "These values are gathered from the members' own records, and the series may have further members that aren't given here. A pair of members is compared in the methods that have both. The methods disagree on it if two put it in opposite orders, each by more than any stated margin, and it's otherwise too close to tell if one is within that margin. Signs are counted likewise. A percentage is null where the mean size is within the margin. Agreement between methods doesn't show that they're right.", "quantities": [{"quantity": "activation energy in the easiest direction, in eV", "methods_and_checks": ["r²SCAN forms and saddles in the DFT code, from a learned potential's search, with the other methods as single points on those structures, scaled to their own lattices. They're at 0 K, with one defect in a small periodic cell. Each activation energy counts from the lowest state in its own cell, so an interface that binds the mover can have a higher one than the crystal and still carry more. H, B, C, N and O were made to travel only as interstitials. Guests weren't tried inside the liner or cap. This sort missed its lab check, of activation energies along wires' interfaces. Differences between liners or caps were off by 0.39 eV, or 128% of their measured size. Real liners and caps are often amorphous, and ours are crystals."], "members": [{"member": "coincidence interface of Cu(111) with N-terminated TiN(111)", "r²SCAN": 2.04, "PBEsol": 2.27, "RPBE": 1.51}, {"member": "coincidence interface of Cu(111) with N-terminated WC-type TaN(0001)", "r²SCAN": 1.94, "PBEsol": 2.04, "RPBE": 1.52}, {"member": "coincidence interface of Cu(111) with Ru(0001)", "note": "This cell has three times the area of our usual one for this interface, in which a defect can join its own image, so other movers' values in that one aren't strictly comparable.", "r²SCAN": 1.84, "PBEsol": 1.92, "RPBE": 1.68}, {"member": "coincidence interface of Cu(111) with Si-terminated 3C-SiC(111)", "note": "For Ir in place of Cu, with one Cu vacancy, at the interface: at its highest point in either direction the two sides have sheared by 0.6 Å, which one defect couldn't do to a wide interface, so that barrier may depend on the cell's width.", "r²SCAN": 2.13, "PBEsol": 2.25, "RPBE": 1.95}, {"member": "coincidence interface of Cu(111) with Ta-terminated WC-type TaN(0001)", "note": "For Ir in place of Cu, with one Cu vacancy, at the interface: in this narrow cell it can travel through its periodic image, by a closed row of displaced atoms or by leaving a part of itself behind, which is no lone defect's route. Such forms, and the hops whose proposed paths do so, were set aside. ", "r²SCAN": 1.73, "PBEsol": 1.85, "RPBE": 1.54}, {"member": "coincidence interface of Cu(111) with Ti-terminated TiN(111)", "note": "For Ir in place of Cu, with one Cu vacancy, at the interface: in this narrow cell it can travel through its periodic image, by a closed row of displaced atoms or by leaving a part of itself behind, which is no lone defect's route. Such forms, and the hops whose proposed paths do so, were set aside. For Ir in place of Cu, with one Cu vacancy, at the interface: its highest hop along [-101] moves 3 atoms at once, by 7.3 Å in all, in a cell only 8.8 Å wide, so its barrier may depend on that width. For Ir as an interstitial, or on a site beside an interstitial Cu atom, at the interface: in this narrow cell it can travel through its periodic image, by a closed row of displaced atoms or by leaving a part of itself behind, which is no lone defect's route. Such forms, and the hops whose proposed paths do so, were set aside, though one such form lies 1.89 eV lower in r²SCAN, at the relaxations' settings. ", "r²SCAN": 1.64, "PBEsol": 1.84, "RPBE": 1.51}, {"member": "coincidence interface of Cu(111) with bcc Ta(110)", "note": "For Ir in place of Cu, with one Cu vacancy, at the interface: at its highest point in either direction the two sides have sheared by 0.7 Å, which one defect couldn't do to a wide interface, so that barrier may depend on the cell's width. For Ir in place of Cu, with one Cu vacancy, at the interface: its highest hop along [-101] moves 4 atoms at once, by 7.7 Å in all, in a cell only 8.8 Å wide, so its barrier may depend on that width.", "r²SCAN": 1.98, "PBEsol": 2.07, "RPBE": 1.7}, {"member": "coincidence interface of Cu(111) with β-Si3N4(0001)", "r²SCAN": 2.55, "PBEsol": 2.47, "RPBE": 2.21}], "agreement": {"margin": 0.05, "all methods": {"on_each_member's_sign": {"agree": 8, "disagree": 0}, "on_each_pair's_order": {"agree": 16, "disagree": 3, "too_close_to_tell": 9}}, "PBEsol against r²SCAN": {"on_each_member's_sign": {"agree": 8, "disagree": 0}, "on_each_pair's_order": {"agree": 25, "disagree": 0, "too_close_to_tell": 3}, "mean_difference": 0.108, "mean_absolute_difference_as_percent_of_the_mean_size": 6.4, "mean_absolute_difference_in_changes_between_members_as_percent_of_their_mean_size": 32.0}, "RPBE against r²SCAN": {"on_each_member's_sign": {"agree": 8, "disagree": 0}, "on_each_pair's_order": {"agree": 17, "disagree": 3, "too_close_to_tell": 8}, "mean_difference": -0.279, "mean_absolute_difference_as_percent_of_the_mean_size": 14.1, "mean_absolute_difference_in_changes_between_members_as_percent_of_their_mean_size": 51.8}}}, {"quantity": "segregation energy of the lowest state, in eV (negative where it's bound)", "methods_and_checks": ["r²SCAN forms and saddles in the DFT code, from a learned potential's search, with the other methods as single points on those structures, scaled to their own lattices. They're at 0 K, with one defect in a small periodic cell. Each activation energy counts from the lowest state in its own cell, so an interface that binds the mover can have a higher one than the crystal and still carry more. H, B, C, N and O were made to travel only as interstitials. Guests weren't tried inside the liner or cap. This sort missed its lab check, of activation energies along wires' interfaces. Differences between liners or caps were off by 0.39 eV, or 128% of their measured size. Real liners and caps are often amorphous, and ours are crystals."], "members": [{"member": "coincidence interface of Cu(111) with N-terminated TiN(111)", "r²SCAN": 0.02, "PBEsol": 0.01, "RPBE": -0.01}, {"member": "coincidence interface of Cu(111) with N-terminated WC-type TaN(0001)", "r²SCAN": 0.03, "PBEsol": 0.03, "RPBE": 0.02}, {"member": "coincidence interface of Cu(111) with Ru(0001)", "note": "This cell has three times the area of our usual one for this interface, in which a defect can join its own image, so other movers' values in that one aren't strictly comparable.", "r²SCAN": -0.18, "PBEsol": -0.22, "RPBE": -0.19}, {"member": "coincidence interface of Cu(111) with Si-terminated 3C-SiC(111)", "note": "For Ir in place of Cu, with one Cu vacancy, at the interface: at its highest point in either direction the two sides have sheared by 0.6 Å, which one defect couldn't do to a wide interface, so that barrier may depend on the cell's width.", "r²SCAN": -0.54, "PBEsol": -0.54, "RPBE": -0.47}, {"member": "coincidence interface of Cu(111) with Ta-terminated WC-type TaN(0001)", "note": "For Ir in place of Cu, with one Cu vacancy, at the interface: in this narrow cell it can travel through its periodic image, by a closed row of displaced atoms or by leaving a part of itself behind, which is no lone defect's route. Such forms, and the hops whose proposed paths do so, were set aside. ", "r²SCAN": -0.88, "PBEsol": -0.88, "RPBE": -0.9}, {"member": "coincidence interface of Cu(111) with Ti-terminated TiN(111)", "note": "For Ir in place of Cu, with one Cu vacancy, at the interface: in this narrow cell it can travel through its periodic image, by a closed row of displaced atoms or by leaving a part of itself behind, which is no lone defect's route. Such forms, and the hops whose proposed paths do so, were set aside. For Ir in place of Cu, with one Cu vacancy, at the interface: its highest hop along [-101] moves 3 atoms at once, by 7.3 Å in all, in a cell only 8.8 Å wide, so its barrier may depend on that width. For Ir as an interstitial, or on a site beside an interstitial Cu atom, at the interface: in this narrow cell it can travel through its periodic image, by a closed row of displaced atoms or by leaving a part of itself behind, which is no lone defect's route. Such forms, and the hops whose proposed paths do so, were set aside, though one such form lies 1.89 eV lower in r²SCAN, at the relaxations' settings. ", "r²SCAN": -0.86, "PBEsol": -0.81, "RPBE": -0.8}, {"member": "coincidence interface of Cu(111) with bcc Ta(110)", "note": "For Ir in place of Cu, with one Cu vacancy, at the interface: at its highest point in either direction the two sides have sheared by 0.7 Å, which one defect couldn't do to a wide interface, so that barrier may depend on the cell's width. For Ir in place of Cu, with one Cu vacancy, at the interface: its highest hop along [-101] moves 4 atoms at once, by 7.7 Å in all, in a cell only 8.8 Å wide, so its barrier may depend on that width.", "r²SCAN": -1.17, "PBEsol": -1.12, "RPBE": -1.13}, {"member": "coincidence interface of Cu(111) with β-Si3N4(0001)", "r²SCAN": -0.31, "PBEsol": -0.31, "RPBE": -0.3}], "agreement": {"margin": 0.05, "all methods": {"on_each_member's_sign": {"agree": 6, "disagree": 0, "too_close_to_tell": 2}, "on_each_pair's_order": {"agree": 26, "disagree": 0, "too_close_to_tell": 2}}, "PBEsol against r²SCAN": {"on_each_member's_sign": {"agree": 6, "disagree": 0, "too_close_to_tell": 2}, "on_each_pair's_order": {"agree": 26, "disagree": 0, "too_close_to_tell": 2}, "mean_difference": 0.00625, "mean_absolute_difference_as_percent_of_the_mean_size": 3.8, "mean_absolute_difference_in_changes_between_members_as_percent_of_their_mean_size": 6.1}, "RPBE against r²SCAN": {"on_each_member's_sign": {"agree": 6, "disagree": 0, "too_close_to_tell": 2}, "on_each_pair's_order": {"agree": 26, "disagree": 0, "too_close_to_tell": 2}, "mean_difference": 0.0138, "mean_absolute_difference_as_percent_of_the_mean_size": 6.3, "mean_absolute_difference_in_changes_between_members_as_percent_of_their_mean_size": 8.4}}}, {"quantity": "activation energy in the easiest direction less the perfect crystal's, in eV", "methods_and_checks": ["r²SCAN forms and saddles in the DFT code, from a learned potential's search, with the other methods as single points on those structures, scaled to their own lattices. They're at 0 K, with one defect in a small periodic cell. Each activation energy counts from the lowest state in its own cell, so an interface that binds the mover can have a higher one than the crystal and still carry more. H, B, C, N and O were made to travel only as interstitials. Guests weren't tried inside the liner or cap. This sort missed its lab check, of activation energies along wires' interfaces. Differences between liners or caps were off by 0.39 eV, or 128% of their measured size. Real liners and caps are often amorphous, and ours are crystals."], "members": [{"member": "coincidence interface of Cu(111) with N-terminated TiN(111)", "r²SCAN": -0.6, "PBEsol": -0.45, "RPBE": -0.85}, {"member": "coincidence interface of Cu(111) with N-terminated WC-type TaN(0001)", "r²SCAN": -0.7, "PBEsol": -0.69, "RPBE": -0.84}, {"member": "coincidence interface of Cu(111) with Ru(0001)", "note": "This cell has three times the area of our usual one for this interface, in which a defect can join its own image, so other movers' values in that one aren't strictly comparable.", "r²SCAN": -0.8, "PBEsol": -0.81, "RPBE": -0.68}, {"member": "coincidence interface of Cu(111) with Si-terminated 3C-SiC(111)", "note": "For Ir in place of Cu, with one Cu vacancy, at the interface: at its highest point in either direction the two sides have sheared by 0.6 Å, which one defect couldn't do to a wide interface, so that barrier may depend on the cell's width.", "r²SCAN": -0.51, "PBEsol": -0.48, "RPBE": -0.41}, {"member": "coincidence interface of Cu(111) with Ta-terminated WC-type TaN(0001)", "note": "For Ir in place of Cu, with one Cu vacancy, at the interface: in this narrow cell it can travel through its periodic image, by a closed row of displaced atoms or by leaving a part of itself behind, which is no lone defect's route. Such forms, and the hops whose proposed paths do so, were set aside. ", "r²SCAN": -0.9, "PBEsol": -0.88, "RPBE": -0.82}, {"member": "coincidence interface of Cu(111) with Ti-terminated TiN(111)", "note": "For Ir in place of Cu, with one Cu vacancy, at the interface: in this narrow cell it can travel through its periodic image, by a closed row of displaced atoms or by leaving a part of itself behind, which is no lone defect's route. Such forms, and the hops whose proposed paths do so, were set aside. For Ir in place of Cu, with one Cu vacancy, at the interface: its highest hop along [-101] moves 3 atoms at once, by 7.3 Å in all, in a cell only 8.8 Å wide, so its barrier may depend on that width. For Ir as an interstitial, or on a site beside an interstitial Cu atom, at the interface: in this narrow cell it can travel through its periodic image, by a closed row of displaced atoms or by leaving a part of itself behind, which is no lone defect's route. Such forms, and the hops whose proposed paths do so, were set aside, though one such form lies 1.89 eV lower in r²SCAN, at the relaxations' settings. ", "r²SCAN": -1.0, "PBEsol": -0.89, "RPBE": -0.85}, {"member": "coincidence interface of Cu(111) with bcc Ta(110)", "note": "For Ir in place of Cu, with one Cu vacancy, at the interface: at its highest point in either direction the two sides have sheared by 0.7 Å, which one defect couldn't do to a wide interface, so that barrier may depend on the cell's width. For Ir in place of Cu, with one Cu vacancy, at the interface: its highest hop along [-101] moves 4 atoms at once, by 7.7 Å in all, in a cell only 8.8 Å wide, so its barrier may depend on that width.", "r²SCAN": -0.66, "PBEsol": -0.65, "RPBE": -0.65}, {"member": "coincidence interface of Cu(111) with β-Si3N4(0001)", "r²SCAN": -0.09, "PBEsol": -0.26, "RPBE": -0.15}], "agreement": {"margin": 0.05, "all methods": {"on_each_member's_sign": {"agree": 8, "disagree": 0}, "on_each_pair's_order": {"agree": 16, "disagree": 3, "too_close_to_tell": 9}}, "PBEsol against r²SCAN": {"on_each_member's_sign": {"agree": 8, "disagree": 0}, "on_each_pair's_order": {"agree": 25, "disagree": 0, "too_close_to_tell": 3}, "mean_difference": 0.0187, "mean_absolute_difference_as_percent_of_the_mean_size": 9.7, "mean_absolute_difference_in_changes_between_members_as_percent_of_their_mean_size": 32.5}, "RPBE against r²SCAN": {"on_each_member's_sign": {"agree": 8, "disagree": 0}, "on_each_pair's_order": {"agree": 17, "disagree": 3, "too_close_to_tell": 8}, "mean_difference": 0.00125, "mean_absolute_difference_as_percent_of_the_mean_size": 17.3, "mean_absolute_difference_in_changes_between_members_as_percent_of_their_mean_size": 51.9}}}, {"quantity": "activation energy of that mover's dilute flux in the easiest direction less the perfect crystal's, in eV (with the segregation energy counted)", "methods_and_checks": ["r²SCAN forms and saddles in the DFT code, from a learned potential's search, with the other methods as single points on those structures, scaled to their own lattices. They're at 0 K, with one defect in a small periodic cell. Each activation energy counts from the lowest state in its own cell, so an interface that binds the mover can have a higher one than the crystal and still carry more. H, B, C, N and O were made to travel only as interstitials. Guests weren't tried inside the liner or cap. This sort missed its lab check, of activation energies along wires' interfaces. Differences between liners or caps were off by 0.39 eV, or 128% of their measured size. Real liners and caps are often amorphous, and ours are crystals."], "members": [{"member": "coincidence interface of Cu(111) with N-terminated TiN(111)", "r²SCAN": -0.58, "PBEsol": -0.44, "RPBE": -0.86}, {"member": "coincidence interface of Cu(111) with N-terminated WC-type TaN(0001)", "r²SCAN": -0.67, "PBEsol": -0.66, "RPBE": -0.82}, {"member": "coincidence interface of Cu(111) with Ru(0001)", "note": "This cell has three times the area of our usual one for this interface, in which a defect can join its own image, so other movers' values in that one aren't strictly comparable.", "r²SCAN": -0.98, "PBEsol": -1.02, "RPBE": -0.87}, {"member": "coincidence interface of Cu(111) with Si-terminated 3C-SiC(111)", "note": "For Ir in place of Cu, with one Cu vacancy, at the interface: at its highest point in either direction the two sides have sheared by 0.6 Å, which one defect couldn't do to a wide interface, so that barrier may depend on the cell's width.", "r²SCAN": -1.05, "PBEsol": -1.02, "RPBE": -0.87}, {"member": "coincidence interface of Cu(111) with Ta-terminated WC-type TaN(0001)", "note": "For Ir in place of Cu, with one Cu vacancy, at the interface: in this narrow cell it can travel through its periodic image, by a closed row of displaced atoms or by leaving a part of itself behind, which is no lone defect's route. Such forms, and the hops whose proposed paths do so, were set aside. ", "r²SCAN": -1.78, "PBEsol": -1.77, "RPBE": -1.72}, {"member": "coincidence interface of Cu(111) with Ti-terminated TiN(111)", "note": "For Ir in place of Cu, with one Cu vacancy, at the interface: in this narrow cell it can travel through its periodic image, by a closed row of displaced atoms or by leaving a part of itself behind, which is no lone defect's route. Such forms, and the hops whose proposed paths do so, were set aside. For Ir in place of Cu, with one Cu vacancy, at the interface: its highest hop along [-101] moves 3 atoms at once, by 7.3 Å in all, in a cell only 8.8 Å wide, so its barrier may depend on that width. For Ir as an interstitial, or on a site beside an interstitial Cu atom, at the interface: in this narrow cell it can travel through its periodic image, by a closed row of displaced atoms or by leaving a part of itself behind, which is no lone defect's route. Such forms, and the hops whose proposed paths do so, were set aside, though one such form lies 1.89 eV lower in r²SCAN, at the relaxations' settings. ", "r²SCAN": -1.86, "PBEsol": -1.7, "RPBE": -1.65}, {"member": "coincidence interface of Cu(111) with bcc Ta(110)", "note": "For Ir in place of Cu, with one Cu vacancy, at the interface: at its highest point in either direction the two sides have sheared by 0.7 Å, which one defect couldn't do to a wide interface, so that barrier may depend on the cell's width. For Ir in place of Cu, with one Cu vacancy, at the interface: its highest hop along [-101] moves 4 atoms at once, by 7.7 Å in all, in a cell only 8.8 Å wide, so its barrier may depend on that width.", "r²SCAN": -1.83, "PBEsol": -1.78, "RPBE": -1.78}, {"member": "coincidence interface of Cu(111) with β-Si3N4(0001)", "r²SCAN": -0.4, "PBEsol": -0.56, "RPBE": -0.45}], "agreement": {"margin": 0.05, "all methods": {"on_each_member's_sign": {"agree": 8, "disagree": 0}, "on_each_pair's_order": {"agree": 18, "disagree": 2, "too_close_to_tell": 8}}, "PBEsol against r²SCAN": {"on_each_member's_sign": {"agree": 8, "disagree": 0}, "on_each_pair's_order": {"agree": 23, "disagree": 2, "too_close_to_tell": 3}, "mean_difference": 0.025, "mean_absolute_difference_as_percent_of_the_mean_size": 6.6, "mean_absolute_difference_in_changes_between_members_as_percent_of_their_mean_size": 16.5}, "RPBE against r²SCAN": {"on_each_member's_sign": {"agree": 8, "disagree": 0}, "on_each_pair's_order": {"agree": 19, "disagree": 1, "too_close_to_tell": 8}, "mean_difference": 0.0163, "mean_absolute_difference_as_percent_of_the_mean_size": 11.9, "mean_absolute_difference_in_changes_between_members_as_percent_of_their_mean_size": 28.0}}}]}